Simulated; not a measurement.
{"formula": "Zr2IrPt", "space_group": "Pmc2_1", "property": "plasma frequency and Fermi velocity", "method": {"name": "r²SCAN", "program": "The DFT code and BoltzTraP2 26.3.1", "known_error": "In our tests on 28 metals, its plasma frequencies missed the measured ones by 13% in the median and were mostly too high, most of all in the magnets Fe and FeSn, at 1.7 and 2.6 times the measured."}, "notes": ["BoltzTraP2 interpolated the bands from 1568 irreducible k-points. The sums over the Fermi surface are at 300 K, without spin–orbit coupling. The plasma frequency is Drude's, unscreened. All electrons are taken to have one mean free path λ, which isn't calculated. Correlations that make electrons heavier are left out."], "values": {"plasma_frequency_eV": 3.36, "rms_fermi_velocity_1e5_m_per_s": 3.26, "resistivity_times_mean_free_path_1e-16_ohm_m2": 15.3, "lowest_plasma_frequency_eV": 3.01, "highest_plasma_frequency_eV": 3.6, "resistivity_times_mean_free_path_along_best_axis_1e-16_ohm_m2": 13.4, "resistivity_times_mean_free_path_along_worst_axis_1e-16_ohm_m2": 19.5}, "structure": {"cell": {"a": 4.377, "b": 5.435, "c": 6.314}, "sites": [["Zr", "2a", 0, 0.1151, 0], ["Zr", "2b", 0.5, 0.3956, 0.353], ["Ir", "2a", 0, 0.4193, 0.6315], ["Pt", "2b", 0.5, 0.0884, 0.7197]], "relaxed_in": "r²SCAN", "starting_structure": "a guess, made by putting other elements into another crystal's structure, and relaxing or resizing it with learned potentials"}, "ground_state": {"method": "r²SCAN", "program": "dft", "energy_above_hull_meV_per_atom": 8, "magnetic_order": "none"}, "notes_on_the_results": {"notes": ["The plasma frequency is 3.60 eV along c, 3.45 along b and 3.01 along a, with a root mean square of 3.36. On their own k-mesh, these sums have 0.77 states per eV and atom at the Fermi level.", "The resistivity times λ is 13.4 × 10⁻¹⁶ Ω m² along c, 14.1 along b and 19.5 along a, with a harmonic mean of 15.3."]}, "run_times": {"this_property": ["r²SCAN single point with band energies (8 atoms, 300 k-points, bands at 96 k-points): 28 s on 4 vCPUs (AMD EPYC).", "r²SCAN single point with band energies, 7 runs (8 atoms, 300 k-points): from 18 s (bands at 320 k-points) to 31 s (bands at 784 k-points) on 16 vCPUs (AMD EPYC), summing to 2.8 min.", "BoltzTraP2, band interpolation and Boltzmann transport, 4 runs (8 atoms, 6 bands): from 3 s (96 irreducible k-points) to 17 s (1,568 irreducible k-points) on 4 vCPUs (AMD EPYC), summing to 28 s.", "Together these used 48 vCPU-minutes."]}}